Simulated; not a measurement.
{"material": "Pm-3m LaAlO₃(100) on I4/mmm SrO₂(001)", "family": "junctions of semiconductors and insulators", "design": {"substrate": "SrO2", "film": "LaAlO3 Pm-3m", "fit": 1}, "method": "One abrupt interface between two stoichiometric slabs in vacuum, at 0 K, with the film strained to the substrate. Indices are on the axes of each space group's standard setting. Each crystal was relaxed beforehand in r²SCAN+rVV10 in VASP. The learned potential PET-MAD ranked its faces and endings, and with D3 chose the arrangement, and but for magnetic metals and some other magnets set the film's thinning and inner displacements and each slab's far face, which DFT holds as they are. r²SCAN+rVV10 in our DFT code (PAW, 480 eV, dipole correction) relaxed up to 6 Å on each side of the interface, and the same atoms of each slab alone, for up to three pairs of endings. The values are those of the pair with the highest work of separation less the cost of its two cuts, which is the potential's less what the bare slabs gain in DFT. Band edges are those of the unstrained bulk crystals in HSE06, plus any spin–orbit shift from r²SCAN in VASP, lined up by the atoms' potentials in each slab's middle, and followed to the interface along any field there.", "check_against_measurements": {"summary": "The valence offsets were compared with published measurements on 103 pairs, whatever face was measured, and the conduction offsets on 40, many of them derived from measured gaps. They were 0.91 and 0.93 eV off (root mean square). Half of the valence offsets were within 0.38 eV, but 19 missed by over 1 eV, and the worst by 3.9 eV. Sorted afterwards, those with a face that is said to be made neutral by a partly filled plane, or with a warning of a field, did no better than predicting no change, and those with a gap of over 6 eV were about 1.2 eV off. The work and the dipole are unchecked. About a fifth of the library was added after this comparison: most of its magnets, ordered alloys and semimetals, every crystal of over 24 atoms, and those with Pr, Nd or a noble gas.", "properties": {"valence offset": {"bar": "missed, with a mean error in a change of 0.92 eV, against a bar of 0.35 and 1.76 for predicting no change", "least_change_taken_as_resolved": "0.95 eV"}, "conduction offset": {"bar": "missed, with a mean error in a change of 0.70 eV, against a bar of 0.35 and 1.42 for predicting no change", "least_change_taken_as_resolved": "0.95 eV"}}}, "known_limit": "Our DFT code often warns that a k-mesh, which is shifted off Γ, lacks the crystal's symmetry. For 107 bulk crystals with that warning, the HSE06 gaps were within 0.1 eV of VASP's. Its effect on the slabs is untested.", "warnings": ["Nothing tests how far the two crystals would react in time, or whether this interface could be grown. Other faces, endings or oxygen contents can give very different values."], "caution": "Some of these results are doubtful; see the notes after them.", "substrate": {"formula": "SrO2", "space_group": "I4/mmm", "lattice_lengths_A": [3.532, 3.532, 6.64], "face": "(001)", "cells_in_the_ending": 1, "outer_planes_before_relaxing": "O, Sr at 0.7 Å, O at 1.5 Å", "on_the_relaxed_bare_face": "each element's outermost atom lies at a depth of 0.0 Å for O and 0.8 Å for Sr", "hse06_gap_eV": 4.7, "r2scan_rvv10_gap_without_spin_orbit_coupling_eV": 3.46, "spin_orbit_coupling_included": true, "bare_ionisation_energy_eV": 5.97, "bare_electron_affinity_eV": 1.27}, "film": {"formula": "LaAlO3", "space_group": "Pm-3m", "lattice_lengths_A": [3.775, 3.775, 3.775], "face": "(100)", "cells_in_the_ending": 4, "outer_planes_before_relaxing": "Al₄O₇, La₄O₄ at 1.9 Å", "on_the_relaxed_bare_face": "each element's outermost atom lies at a depth of 0.0 Å for O, 0.1 Å for Al and 1.7 Å for La", "note": "The lattice lengths are the unstrained crystal's, and the bare levels the strained film's.", "hse06_gap_eV": 4.87, "r2scan_rvv10_gap_without_spin_orbit_coupling_eV": 4.0, "spin_orbit_coupling_included": true, "bare_ionisation_energy_eV": 7.03, "bare_electron_affinity_eV": 2.16}, "fit": "4 cells of LaAlO₃(100) on 5 of SrO₂(001), with [001] along [120], in 62.4 Å² and 190 atoms; the film is strained by +4.6% and +4.6% in the plane and −2.7% along its normal", "values": {"valence_offset_eV": -0.61, "conduction_offset_eV": -0.45, "work_of_separation_J_per_m2": 0.99, "shortest_distance_across_A": 1.79, "interface_dipole_eV": 0.45, "alignment": "staggered (type II), with the lower conduction edge in LaAlO₃ and the higher valence edge in SrO₂"}, "standard_errors": {}, "definitions": {"valence_offset_eV": "The film's valence edge less the substrate's.", "conduction_offset_eV": "The film's conduction edge less the substrate's.", "work_of_separation_J_per_m2": "The energy to part the interface into two relaxed slabs, with the film still strained.", "shortest_distance_across_A": "The shortest distance between an atom of the substrate and one of the film.", "interface_dipole_eV": "How far joining raises the film's levels against the substrate's, from where a common vacuum level puts them."}, "search": ["the learned potential PET-MAD, with D3's dispersion, relaxed 30 placings of 3 pairs of endings, and has a work of separation of 1.00 J/m² for this one", "SrO₂ ends, before relaxing and in one cell of its face, in O, Sr at 0.7 Å, O at 1.5 Å", "LaAlO₃(100) is made neutral by a partly filled outer plane, and ends, before relaxing and in 4 cells of its face, in Al₄O₇, La₄O₄ at 1.9 Å"], "other_endings": ["in the same DFT with LaAlO₃ ending in O, La₄O₄ at 1.9 Å, which ranks 0.23 J/m² behind: valence offset +0.55 eV, conduction offset +0.71 eV, dipole +0.32 eV and work of separation 0.75 J/m², with a bare ionisation energy of 5.74 eV for LaAlO₃ and O–Sr nearest across (its joined cell's furthest atom, of O, moved 0.97 Å)", "in the same DFT with LaAlO₃ ending in La₂O₂, Al₄O₈ at 1.9 Å, which ranks 0.29 J/m² behind: valence offset +0.32 eV, conduction offset +0.48 eV, dipole +0.46 eV and work of separation 0.65 J/m², with a bare ionisation energy of 6.11 eV for LaAlO₃ and O–Sr nearest across (its joined cell's furthest atom, of Sr, moved 1.09 Å; less sure, for a rearranged bare slab)"], "bonding": "shortest distance across 1.79 Å (Al–O, the film's atom first); contacts within 1.17 times their covalent radii and 0.7 Å of both atoms' shortest: Al–O 3.2 per nm² at 1.79–1.99 Å, O–Sr 8.0 per nm² at 2.45–3.00 Å, Al–Sr 3.2 per nm² at 3.28–3.49 Å", "structure": {"cell_A": [[3.532, 7.063, 0.0], [-7.063, 3.532, 0.0], [0.0, 0.0, 51.84]], "symbols": "O Sr O O Sr O O Sr O O Sr O O Sr O O Sr O O Sr O O Sr O O Sr O O Sr O O Sr O O Sr O O Sr O O Sr O O Sr O O Sr O O Sr O O Sr O O Sr O O Sr O O Sr O O Sr O O Sr O O Sr O O Sr O O Sr O O Sr O O Sr O O Sr O O Sr O O La O La O La O La O Al O O Al O O Al O O Al O O La O La O La O La O Al O O Al O O Al O O Al O O La O La O La O La O Al O O Al O O Al O O Al O O La O La O La O La O Al O O Al O O Al O O Al O O La O La O La O La O Al O O Al O Al O O Al O O", "substrate_atoms": 90, "positions_from_the_learned_potential_A": [[-0.0, 7.06, 6.77], [-1.77, 5.29, 7.57], [-0.0, 7.06, 8.28], [-1.78, 5.3, 10.12], [-3.54, 3.53, 10.87], [-1.77, 5.3, 11.61], [-3.53, 3.53, 13.44], [-1.77, 5.3, 14.19], [-3.53, 3.53, 14.93], [-1.77, 5.3, 16.76], [-3.53, 3.53, 17.51], [-1.77, 5.3, 18.25], [-3.53, 3.53, 20.08], [-1.75, 5.29, 20.82], [-3.57, 3.52, 21.57], [-1.83, 5.33, 23.36], [-3.46, 3.51, 24.05], [-1.55, 5.27, 24.83], [-3.54, 3.52, 6.77], [-1.77, 8.82, 7.57], [-3.53, 3.53, 8.28], [-1.78, 8.83, 10.12], [-3.54, 7.06, 10.87], [-1.77, 8.83, 11.61], [-3.53, 7.06, 13.44], [-1.77, 8.83, 14.19], [-3.53, 7.06, 14.93], [-1.77, 8.83, 16.76], [-3.53, 7.06, 17.51], [-1.77, 8.83, 18.25], [-3.53, 7.06, 20.08], [-1.81, 8.85, 20.79], [-3.53, 7.02, 21.57], [-2.09, 9.24, 23.74], [-3.49, 7.22, 24.14], [-1.68, 8.63, 25.06], [-3.54, 7.06, 6.77], [-5.3, 5.29, 7.57], [-3.53, 7.06, 8.28], [-5.31, 5.3, 10.12], [3.53, 7.06, 10.87], [-5.3, 5.3, 11.61], [0.0, 0.0, 13.44], [-5.3, 5.3, 14.19], [0.0, 0.0, 14.93], [-5.3, 5.3, 16.76], [0.0, 0.0, 17.51], [-5.3, 5.3, 18.25], [0.0, 0.0, 20.08], [-5.3, 5.29, 20.73], [-7.01, 3.55, 21.58], [-5.27, 5.26, 24.24], [-0.08, 0.26, 25.06], [-4.35, 5.4, 25.37], [3.53, 7.06, 6.77], [1.76, 5.29, 7.57], [-3.53, 10.59, 8.28], [1.76, 5.3, 10.12], [-0.0, 3.53, 10.87], [1.77, 5.3, 11.61], [-0.0, 3.53, 13.44], [1.77, 5.3, 14.19], [-0.0, 3.53, 14.93], [1.77, 5.3, 16.76], [-0.0, 3.53, 17.51], [1.77, 5.3, 18.25], [-0.0, 3.53, 20.08], [1.79, 5.31, 20.86], [0.04, 3.48, 21.57], [1.6, 5.13, 23.33], [0.0, 3.52, 24.17], [1.78, 5.39, 24.79], [-0.0, 3.52, 6.77], [-1.77, 1.76, 7.57], [-0.0, 3.53, 8.28], [-1.78, 1.77, 10.12], [-0.0, 7.06, 10.87], [-1.77, 1.77, 11.61], [-0.0, 7.06, 13.44], [-1.77, 1.77, 14.19], [-0.0, 7.06, 14.93], [-1.77, 1.77, 16.76], [-0.0, 7.06, 17.51], [-1.77, 1.77, 18.25], [-0.0, 7.06, 20.08], [-1.74, 1.74, 20.84], [-0.06, 7.14, 21.56], [-1.61, 1.67, 23.48], [0.02, 7.0, 23.99], [-2.06, 1.73, 24.91], [-2.25, 2.01, 45.07], [1.73, 4.44, 43.42], [-0.53, 3.78, 43.62], [-0.68, 1.24, 43.95], [0.88, 6.64, 43.62], [-1.73, 6.19, 43.47], [-4.19, 5.25, 43.7], [-3.8, 2.81, 43.71], [-2.44, 8.67, 43.7], [-0.8, 3.57, 41.78], [0.92, 2.54, 41.79], [0.19, 5.21, 41.52], [0.91, 6.99, 41.78], [2.77, 6.22, 41.81], [-1.88, 1.83, 42.04], [-4.4, 5.27, 41.83], [-2.46, 4.55, 41.79], [-3.57, 7.09, 41.81], [-2.61, 8.84, 41.83], [-0.87, 7.72, 41.76], [-5.09, 3.43, 41.68], [1.9, 4.36, 39.91], [-0.89, 3.35, 39.97], [0.07, 0.86, 40.01], [1.05, 7.18, 39.97], [-1.77, 6.18, 39.93], [-4.3, 5.32, 39.97], [-3.42, 2.6, 39.96], [-2.61, 8.74, 39.97], [-0.8, 3.5, 38.13], [0.96, 2.61, 38.13], [0.08, 5.26, 38.13], [0.96, 7.03, 38.13], [2.73, 6.15, 38.13], [-1.69, 1.73, 38.13], [-4.33, 5.26, 38.13], [-2.57, 4.38, 38.13], [-3.45, 7.03, 38.13], [-2.57, 8.8, 38.13], [-0.8, 7.91, 38.13], [-5.22, 3.5, 38.13], [1.85, 4.38, 36.29], [-0.8, 3.5, 36.29], [0.08, 0.85, 36.29], [0.96, 7.03, 36.29], [-1.69, 6.15, 36.29], [-4.33, 5.26, 36.29], [-3.45, 2.61, 36.29], [-2.57, 8.8, 36.29], [-0.8, 3.5, 34.46], [0.96, 2.61, 34.46], [0.08, 5.26, 34.46], [0.96, 7.03, 34.46], [2.73, 6.15, 34.46], [-1.69, 1.73, 34.46], [-4.33, 5.26, 34.46], [-2.57, 4.38, 34.46], [-3.45, 7.03, 34.46], [-2.57, 8.8, 34.46], [-0.8, 7.91, 34.46], [-5.22, 3.5, 34.46], [1.85, 4.38, 32.62], [-0.8, 3.5, 32.62], [0.08, 0.85, 32.62], [0.96, 7.03, 32.62], [-1.69, 6.15, 32.62], [-4.33, 5.26, 32.62], [-3.45, 2.61, 32.62], [-2.57, 8.8, 32.62], [-0.73, 3.45, 30.8], [0.93, 2.51, 30.85], [0.11, 5.23, 30.74], [1.0, 6.99, 30.83], [2.79, 6.19, 30.76], [-1.8, 1.79, 30.99], [-4.39, 5.28, 30.78], [-2.61, 4.51, 30.69], [-3.55, 7.06, 30.73], [-2.57, 8.83, 30.79], [-0.88, 7.83, 30.83], [-5.13, 3.48, 30.75], [-4.86, 7.91, 28.68], [-0.92, 3.15, 29.02], [0.12, 0.84, 28.79], [1.05, 7.29, 29.07], [-1.8, 6.22, 29.02], [-4.49, 5.42, 28.76], [-3.42, 2.53, 29.11], [-2.47, 8.77, 28.93], [-0.86, 3.7, 27.34], [0.1, 2.43, 26.68], [0.03, 5.22, 27.51], [0.82, 6.79, 27.39], [2.52, 6.45, 27.17], [-4.2, 4.85, 27.07], [-2.58, 4.15, 27.28], [-3.21, 7.23, 27.1], [-2.08, 8.67, 26.99], [-0.46, 7.95, 27.17], [-5.28, 3.41, 27.12]], "relaxed_positions_A": [[-0.0, 7.06, 6.77], [-1.77, 5.29, 7.57], [-0.0, 7.06, 8.28], [-1.78, 5.3, 10.12], [-3.54, 3.53, 10.87], [-1.77, 5.3, 11.61], [-3.53, 3.53, 13.44], [-1.77, 5.3, 14.19], [-3.53, 3.53, 14.93], [-1.77, 5.3, 16.76], [-3.53, 3.53, 17.51], [-1.77, 5.3, 18.25], [-3.53, 3.53, 20.08], [-1.75, 5.28, 20.84], [-3.58, 3.52, 21.56], [-1.83, 5.3, 23.35], [-3.48, 3.51, 24.06], [-1.55, 5.26, 24.82], [-3.54, 3.52, 6.77], [-1.77, 8.82, 7.57], [-3.53, 3.53, 8.28], [-1.78, 8.83, 10.12], [-3.54, 7.06, 10.87], [-1.77, 8.83, 11.61], [-3.53, 7.06, 13.44], [-1.77, 8.83, 14.19], [-3.53, 7.06, 14.93], [-1.77, 8.83, 16.76], [-3.53, 7.06, 17.51], [-1.77, 8.83, 18.25], [-3.53, 7.06, 20.08], [-1.81, 8.86, 20.8], [-3.53, 7.02, 21.56], [-2.09, 9.23, 23.7], [-3.51, 7.23, 24.1], [-1.7, 8.62, 25.02], [-3.54, 7.06, 6.77], [-5.3, 5.29, 7.57], [-3.53, 7.06, 8.28], [-5.31, 5.3, 10.12], [3.53, 7.06, 10.87], [-5.3, 5.3, 11.61], [0.0, 0.0, 13.44], [-5.3, 5.3, 14.19], [0.0, 0.0, 14.93], [-5.3, 5.3, 16.76], [0.0, 0.0, 17.51], [-5.3, 5.3, 18.25], [0.0, 0.0, 20.08], [-5.31, 5.29, 20.73], [-7.02, 3.55, 21.57], [-5.28, 5.25, 24.2], [-0.08, 0.25, 25.03], [-4.35, 5.43, 25.34], [3.53, 7.06, 6.77], [1.76, 5.29, 7.57], [-3.53, 10.59, 8.28], [1.76, 5.3, 10.12], [-0.0, 3.53, 10.87], [1.77, 5.3, 11.61], [0.0, 3.53, 13.44], [1.77, 5.3, 14.19], [0.0, 3.53, 14.93], [1.77, 5.3, 16.76], [0.0, 3.53, 17.51], [1.77, 5.3, 18.25], [0.0, 3.53, 20.08], [1.79, 5.32, 20.87], [0.03, 3.46, 21.56], [1.58, 5.13, 23.31], [-0.01, 3.5, 24.15], [1.78, 5.39, 24.76], [-0.0, 3.52, 6.77], [-1.77, 1.76, 7.57], [-0.0, 3.53, 8.28], [-1.78, 1.77, 10.12], [-0.0, 7.06, 10.87], [-1.77, 1.77, 11.61], [0.0, 7.06, 13.44], [-1.77, 1.77, 14.19], [0.0, 7.06, 14.93], [-1.77, 1.77, 16.76], [0.0, 7.06, 17.51], [-1.77, 1.77, 18.25], [0.0, 7.06, 20.08], [-1.75, 1.74, 20.86], [-0.07, 7.15, 21.55], [-1.63, 1.66, 23.45], [0.01, 7.0, 23.97], [-2.07, 1.72, 24.89], [-2.24, 2.02, 45.05], [1.73, 4.45, 43.39], [-0.52, 3.79, 43.6], [-0.67, 1.25, 43.93], [0.88, 6.65, 43.6], [-1.72, 6.2, 43.44], [-4.19, 5.26, 43.68], [-3.79, 2.82, 43.69], [-2.44, 8.69, 43.68], [-0.79, 3.58, 41.76], [0.93, 2.55, 41.76], [0.2, 5.22, 41.49], [0.92, 7.0, 41.76], [2.77, 6.23, 41.79], [-1.88, 1.84, 42.02], [-4.39, 5.28, 41.81], [-2.46, 4.56, 41.77], [-3.56, 7.1, 41.79], [-2.6, 8.85, 41.81], [-0.87, 7.74, 41.74], [-5.08, 3.44, 41.66], [1.91, 4.38, 39.89], [-0.89, 3.36, 39.95], [0.07, 0.87, 39.98], [1.06, 7.19, 39.95], [-1.76, 6.19, 39.91], [-4.3, 5.33, 39.95], [-3.42, 2.62, 39.94], [-2.6, 8.76, 39.95], [-0.8, 3.51, 38.11], [0.97, 2.63, 38.11], [0.09, 5.27, 38.11], [0.97, 7.04, 38.11], [2.73, 6.16, 38.11], [-1.68, 1.74, 38.11], [-4.33, 5.27, 38.11], [-2.56, 4.39, 38.11], [-3.45, 7.04, 38.11], [-2.56, 8.81, 38.11], [-0.8, 7.92, 38.11], [-5.21, 3.51, 38.11], [1.85, 4.39, 36.27], [-0.8, 3.51, 36.27], [0.09, 0.86, 36.27], [0.97, 7.04, 36.27], [-1.68, 6.16, 36.27], [-4.33, 5.27, 36.27], [-3.45, 2.63, 36.27], [-2.56, 8.81, 36.27], [-0.8, 3.51, 34.44], [0.97, 2.63, 34.44], [0.09, 5.27, 34.44], [0.97, 7.04, 34.44], [2.73, 6.16, 34.44], [-1.68, 1.74, 34.44], [-4.33, 5.27, 34.44], [-2.56, 4.39, 34.44], [-3.45, 7.04, 34.44], [-2.56, 8.81, 34.44], [-0.8, 7.92, 34.44], [-5.21, 3.51, 34.44], [1.85, 4.39, 32.6], [-0.8, 3.51, 32.6], [0.09, 0.86, 32.6], [0.97, 7.04, 32.6], [-1.68, 6.16, 32.6], [-4.33, 5.27, 32.6], [-3.45, 2.63, 32.6], [-2.56, 8.81, 32.6], [-0.73, 3.46, 30.78], [0.94, 2.52, 30.82], [0.13, 5.24, 30.71], [1.0, 7.01, 30.8], [2.8, 6.21, 30.73], [-1.8, 1.8, 30.96], [-4.38, 5.3, 30.75], [-2.59, 4.52, 30.65], [-3.54, 7.08, 30.7], [-2.56, 8.83, 30.76], [-0.87, 7.84, 30.8], [-5.12, 3.49, 30.72], [-4.87, 7.92, 28.67], [-0.9, 3.17, 28.99], [0.13, 0.85, 28.77], [1.05, 7.31, 29.03], [-1.78, 6.21, 28.98], [-4.5, 5.42, 28.74], [-3.42, 2.55, 29.07], [-2.45, 8.79, 28.89], [-0.85, 3.71, 27.31], [0.09, 2.43, 26.64], [0.04, 5.23, 27.48], [0.83, 6.8, 27.36], [2.53, 6.46, 27.13], [-4.19, 4.87, 27.03], [-2.57, 4.17, 27.26], [-3.21, 7.22, 27.08], [-2.09, 8.67, 26.97], [-0.46, 7.95, 27.12], [-5.26, 3.42, 27.07]], "largest_force_eV_per_A": 0.027}, "notes_on_the_results": {"warnings": ["In the slab of LaAlO₃, the elements' potentials have shifted from the bulk's by amounts that differ by 0.36 eV, and their mean places its edges.", "LaAlO₃'s bare levels, and so the dipole, are those of its partly filled plane, and may be far from a real surface's. So may the line-up, where the crystals hardly bond."]}, "run_times": ["structure search with the learned potential PET-MAD and D3 (190 atoms): 788 s on 16 vCPUs (AMD EPYC).", "r²SCAN+rVV10 potentials and edges of a bulk crystal in our DFT code, 2 runs (3 to 5 atoms): 4 to 7 s each on 16 vCPUs (AMD EPYC, Intel Xeon).", "HSE06 band edges of a bulk crystal in our DFT code, 2 runs (3 to 5 atoms): 5 to 8 s each on 16 vCPUs (AMD EPYC, Intel Xeon).", "r²SCAN+rVV10 relaxation of a slab in our DFT code, 7 runs (90 to 190 atoms): 60 to 860 s each on 16 vCPUs (AMD EPYC, Intel Xeon).", "r²SCAN+rVV10 single point of a slab in our DFT code, 7 runs (90 to 190 atoms): 67 to 498 s each on 16 vCPUs (AMD EPYC, Intel Xeon)."]}